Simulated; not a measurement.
{"formula": "Sb2OSe2", "space_group": "C2/m", "property": "band gap", "method": {"name": "HSE06, without phonons or spin–orbit coupling, but for the values that name the coupling", "program": "dft", "known_error": "In our tests on 150 semiconductors to which it gave 1 to 4 eV, HSE06 missed the measured gap by 0.3 eV on average, and was up to about 1 eV too narrow in ionic ones."}, "notes": ["HSE06's band edges were sought on its k-mesh, at points where the ground state's bands lie at or near their edges, and where its own levels pointed to a narrower gap. So a place that symmetry doesn't fix is usually taken from those bands, and is only rough.", "The change that spin–orbit coupling makes to the gap is from HSE06 made self-consistent with it.", "In our tests on 16 gaps under 4 eV, HSE06 with the coupling was 0.2 eV narrower than measured on average, and it can be 1 eV narrower in an ionic crystal.", "Coordinates of k are in the reciprocal axes of the conventional cell."], "values": {"band_gap_eV": 1.42, "gap_type": "indirect", "valence_top_at": "near k = (0.87, 0.27, −0.47)", "conduction_bottom_at": "zone-boundary point k = (1, 0, −0.5)", "least_direct_gap_eV": 1.53, "least_direct_gap_at": "zone-boundary point k = (1, 0, −0.5)", "band_gap_with_spin_orbit_eV": 1.36, "least_direct_gap_with_spin_orbit_eV": 1.46}, "structure": {"cell": {"a": 11.375, "b": 4.107, "c": 10.526, "beta": 103.52}, "sites": [["Sb", "4i", 0.1144, 0, 0.3786], ["Sb", "4i", 0.2009, 0, 0.8713], ["O", "4i", 0.2586, 0, 0.0677], ["Se", "4i", 0.3462, 0, 0.4129], ["Se", "4i", 0.4131, 0, 0.8119]], "relaxed_in": "r²SCAN+rVV10", "starting_structure": "a guess, made by putting other elements into another crystal's structure, and relaxing or resizing it with learned potentials"}, "ground_state": {"method": "r²SCAN+rVV10", "program": "dft", "energy_above_hull_meV_per_atom": 6, "band_gap_eV": 1.08, "band_gap_with_spin_orbit_eV": 1.04, "magnetic_order": "none"}, "notes_on_the_results": {"notes": ["The remaining notes are on the crystal's structure and ground state.", "The crystal's relaxation began in space group P-1 with 20 atoms in the primitive cell, and ended within 0.03 Å of the higher symmetry of space group C2/m."]}, "run_times": {"this_property": ["HSE06 single point with band energies, 2 runs (10 atoms): 19 s (80 k-points, bands at 6 k-points) and 19 s (25 k-points, bands at 2 k-points) on 16 vCPUs.", "HSE06+SOC single point with band energies (10 atoms, 25 k-points, bands at 2 k-points): 2.9 min on 16 vCPUs (Intel Xeon).", "Together these used 56 vCPU-minutes."]}}